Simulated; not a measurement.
{"formula": "Zr5Co2In4", "space_group": "Pbam", "property": "plasma frequency and Fermi velocity", "method": {"name": "r²SCAN", "program": "The DFT code and BoltzTraP2 26.3.1", "known_error": "In our tests on 28 metals, its plasma frequencies missed the measured ones by 13% in the median and were mostly too high, most of all in the magnets Fe and FeSn, at 1.7 and 2.6 times the measured."}, "notes": ["BoltzTraP2 interpolated the bands from 966 irreducible k-points. The sums over the Fermi surface are at 300 K, without spin–orbit coupling. The plasma frequency is Drude's, unscreened. All electrons are taken to have one mean free path λ, which isn't calculated. Correlations that make electrons heavier are left out.", "These are the figures of the magnetic order that is given, and can change much with that order.", "The remaining notes are on the crystal's structure and ground state.", "r²SCAN can give a metal moments that are too large, or that the real one lacks, and can choose the wrong order."], "values": {"plasma_frequency_eV": 1.82, "rms_fermi_velocity_1e5_m_per_s": 2.96, "resistivity_times_mean_free_path_1e-16_ohm_m2": 48.5, "lowest_plasma_frequency_eV": 0.88, "highest_plasma_frequency_eV": 2.73, "resistivity_times_mean_free_path_along_best_axis_1e-16_ohm_m2": 23.1, "resistivity_times_mean_free_path_along_worst_axis_1e-16_ohm_m2": 168}, "structure": {"cell": {"a": 7.537, "b": 17.292, "c": 3.336}, "sites": [["Zr", "2a", 0, 0, 0], ["Zr", "4g", 0.1386, 0.4163, 0], ["Zr", "4g", 0.2362, 0.722, 0], ["Co", "4h", 0.0508, 0.3053, 0.5], ["In", "4h", 0.0577, 0.8481, 0.5], ["In", "4h", 0.1952, 0.5679, 0.5]], "relaxed_in": "r²SCAN", "starting_structure": "a guess, made by putting other elements into another crystal's structure, and relaxing or resizing it with learned potentials"}, "ground_state": {"method": "r²SCAN", "program": "dft", "energy_above_hull_meV_per_atom": 0, "magnetic_order": "antiferromagnetic"}, "notes_on_the_results": {"notes": ["The plasma frequency is 2.73 eV along c, 1.33 along a and 0.88 along b, with a root mean square of 1.82. On their own k-mesh, these sums have 0.29 states per eV and atom at the Fermi level.", "The resistivity times λ is 23.1 × 10⁻¹⁶ Ω m² along c, 78.9 along a and 168 along b, with a harmonic mean of 48.5."]}, "run_times": {"this_property": ["r²SCAN single point with band energies, 9 runs (22 atoms, 200 k-points, spin-polarised): from 49 s (bands at 55 k-points) to 5.0 min (bands at 322 k-points) on 16 vCPUs, summing to 23 min.", "BoltzTraP2, band interpolation and Boltzmann transport, 4 runs (22 atoms, 18 bands): from 3 s (55 irreducible k-points) to 7 s (966 irreducible k-points) on 4 vCPUs (AMD EPYC), summing to 16 s.", "Together these used 6.2 vCPU-hours."]}}